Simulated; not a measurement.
{"formula": "Y2MgIrO6", "space_group": "P2_1/c", "property": "phonon spectrum", "method": {"name": "harmonic phonons by finite displacements in r²SCAN", "program": "The DFT code for the forces and phonopy 4.13 for the interpolation, with our own scripts for the force constants and sums", "known_error": "In our tests of r²SCAN on magnetic insulators, mostly with a U, the highest optical frequency at Γ, without any longitudinal shift, was typically 1% from the measured one and at worst 35% (17 crystals), and the entropy, which lacks the spins' part, up to 22% too low (4)."}, "notes": ["The force constants are from frozen waves at 8 distinct wavevectors, on a superlattice that is at least 10 Å across.", "The LO–TO splitting is from Born charges and ε∞ found by perturbation theory with PBEsol+U, on the crystal as relaxed in PBEsol+U, with a U of 2.5 eV on Ir, so the longitudinal modes and the highest frequency are less sure than the rest.", "The sums over the modes are given whether or not the crystal survives to each temperature, and leave out anharmonicity, thermal expansion and the spins' part.", "An instability between the calculated wavevectors could be missed, as could a weak one to a uniform strain.", "The Debye temperature is that of a Debye spectrum with the same mean frequency, and can lie far from the usual one, which rests on the sound waves.", "The dispersion's lines are in the reciprocal axes of the conventional cell, and run from Γ up to the wave that doubles the primitive cell. A point with * is interpolated, which is least sure for the lowest branches, and can make a real mode imaginary. At ζ = 0 the longitudinal modes have their shift for that direction.", "Wavevectors q are in the reciprocal axes of the conventional cell.", "The values leave out spin–orbit coupling.", "The remaining notes are on the crystal's structure and ground state.", "The ground state's band edges weren't searched for again with spin–orbit coupling, so its gap with that may be too wide. The ground state's two gaps alone don't show whether spin–orbit coupling has inverted the bands.", "The magnetic orders were compared without spin–orbit coupling, which is strong on Ir, and can change which is lowest.", "r²SCAN can choose the wrong magnetic order, or give one to a crystal that really has none."], "caution": "The crystal's structure or ground state is in some doubt; see the notes after the results.", "values": {"has_imaginary_modes": false, "highest_frequency_cm-1": 689, "optical_frequencies_at_gamma_cm-1": [79, 126, 127, 138, 139, 142, 151, 152, 160, 161, 171, 174, 182, 199, 214, 258, 261, 267, 278, 284, 296, 304, 309, 313, 320, 322, 343, 344, 348, 364, 365, 398, 401, 403, 407, 418, 420, 429, 439, 448, 457, 465, 486, 492, 504, 558, 567, 570, 584, 586, 586, 588, 599, 617, 623, 658, 688], "frequencies_at_zone_boundary_cm-1": {"q = (0, 0, 1/2)": [59, 59, 78, 78, 113, 113, 136, 136, 139, 139, 164, 164, 170, 170, 186, 186, 212, 212, 249, 249, 258, 258, 297, 297, 304, 304, 317, 317, 341, 341, 353, 353, 365, 365, 403, 403, 409, 409, 414, 414, 437, 437, 458, 458, 491, 491, 498, 498, 563, 563, 579, 579, 583, 583, 594, 594, 645, 645, 676, 676], "q = (1/2, 0, 1/2)": [79, 79, 101, 101, 115, 115, 122, 122, 152, 152, 157, 157, 169, 169, 184, 184, 194, 194, 214, 214, 260, 260, 296, 296, 299, 299, 319, 319, 339, 339, 354, 354, 377, 377, 392, 392, 409, 409, 420, 420, 432, 432, 459, 459, 481, 481, 502, 502, 546, 546, 592, 592, 603, 603, 615, 615, 634, 634, 674, 674], "q = (0, 1/2, 0)": [87, 87, 95, 95, 129, 129, 133, 133, 147, 147, 158, 158, 170, 170, 176, 176, 185, 185, 222, 222, 261, 261, 275, 275, 313, 313, 321, 321, 332, 332, 357, 357, 372, 372, 397, 397, 409, 409, 417, 417, 439, 439, 456, 456, 493, 493, 503, 503, 544, 544, 573, 573, 598, 598, 619, 619, 637, 637, 680, 680], "q = (0, 1/2, 1/2)": [87, 87, 93, 93, 112, 112, 132, 132, 149, 149, 174, 174, 178, 178, 181, 181, 198, 198, 203, 203, 258, 258, 271, 271, 308, 308, 322, 322, 346, 346, 358, 358, 367, 367, 397, 397, 413, 413, 414, 414, 438, 438, 455, 455, 496, 496, 509, 509, 538, 538, 551, 551, 600, 600, 618, 618, 652, 652, 681, 681], "q = (1/2, 1/2, 1/2)": [96, 96, 102, 102, 112, 112, 125, 125, 138, 138, 152, 152, 164, 164, 178, 178, 196, 196, 208, 208, 234, 234, 291, 291, 301, 301, 333, 333, 338, 338, 370, 370, 376, 376, 391, 391, 420, 420, 424, 424, 425, 425, 462, 462, 484, 484, 487, 487, 573, 573, 586, 586, 588, 588, 620, 620, 621, 621, 668, 668], "q = (1/2, 1/2, 0)": [99, 99, 105, 105, 113, 113, 119, 119, 144, 144, 152, 152, 166, 166, 180, 180, 188, 188, 209, 209, 222, 222, 288, 288, 309, 309, 331, 331, 347, 347, 360, 360, 375, 375, 402, 402, 409, 409, 423, 423, 433, 433, 454, 454, 466, 466, 508, 508, 566, 566, 588, 588, 592, 592, 603, 603, 644, 644, 667, 667], "q = (1/2, 0, 0)": [101, 105, 105, 106, 111, 122, 127, 129, 136, 137, 148, 163, 170, 171, 176, 185, 191, 199, 207, 215, 246, 284, 285, 289, 304, 304, 315, 315, 323, 329, 355, 376, 377, 380, 400, 401, 403, 409, 413, 424, 436, 437, 459, 462, 480, 485, 499, 515, 535, 544, 555, 579, 590, 605, 621, 625, 654, 666, 668, 669]}, "dispersion_cm-1": {"(ζ, 0, 0)": {"ζ = 0": [0, 0, 0, 79, 126, 129, 138, 139, 142, 151, 152, 160, 166, 173, 179, 199, 203, 214, 258, 261, 267, 278, 296, 297, 304, 313, 314, 320, 322, 343, 344, 349, 365, 376, 398, 401, 403, 407, 418, 425, 439, 448, 448, 465, 484, 486, 492, 505, 558, 567, 570, 584, 586, 587, 599, 617, 623, 658, 666, 688], "ζ = 1/4*": [51, 65, 96, 97, 114, 117, 119, 132, 140, 151, 152, 160, 167, 170, 181, 195, 198, 205, 222, 225, 262, 273, 292, 300, 302, 308, 312, 314, 338, 341, 355, 363, 366, 367, 397, 400, 409, 412, 413, 425, 440, 443, 450, 458, 479, 483, 491, 508, 552, 553, 562, 583, 589, 595, 608, 616, 645, 659, 662, 684], "ζ = 1/2": [101, 105, 105, 106, 111, 122, 127, 129, 136, 137, 148, 163, 170, 171, 176, 185, 191, 199, 207, 215, 246, 284, 285, 289, 304, 304, 315, 315, 323, 329, 355, 376, 377, 380, 400, 401, 403, 409, 413, 424, 436, 437, 459, 462, 480, 485, 499, 515, 535, 544, 555, 579, 590, 605, 621, 625, 654, 666, 668, 669]}, "(0, ζ, 0)": {"ζ = 0": [0, 0, 0, 80, 126, 127, 138, 139, 142, 151, 152, 161, 162, 171, 173, 182, 212, 214, 258, 261, 267, 278, 284, 304, 309, 310, 314, 320, 322, 343, 348, 349, 364, 372, 401, 403, 403, 418, 420, 429, 439, 441, 448, 457, 478, 486, 499, 504, 558, 570, 583, 586, 587, 588, 599, 609, 623, 658, 663, 688], "ζ = 1/4*": [51, 53, 86, 93, 120, 122, 137, 138, 143, 143, 155, 156, 165, 171, 176, 185, 198, 200, 236, 243, 261, 272, 279, 286, 311, 318, 321, 322, 330, 341, 350, 351, 368, 370, 396, 401, 407, 410, 415, 424, 440, 442, 451, 459, 480, 491, 501, 508, 554, 556, 564, 578, 591, 605, 609, 613, 629, 652, 665, 689], "ζ = 1/2": [87, 87, 95, 95, 129, 129, 133, 133, 147, 147, 158, 158, 170, 170, 176, 176, 185, 185, 222, 222, 261, 261, 275, 275, 313, 313, 321, 321, 332, 332, 357, 357, 372, 372, 397, 397, 409, 409, 417, 417, 439, 439, 456, 456, 493, 493, 503, 503, 544, 544, 573, 573, 598, 598, 619, 619, 637, 637, 680, 680]}, "(0, 0, ζ)": {"ζ = 0": [0, 0, 0, 79, 126, 131, 138, 139, 142, 151, 152, 160, 168, 173, 176, 198, 199, 214, 258, 261, 267, 278, 296, 300, 304, 310, 313, 320, 328, 343, 344, 354, 364, 365, 398, 401, 403, 407, 418, 427, 439, 442, 448, 465, 486, 492, 493, 504, 561, 567, 570, 584, 586, 587, 599, 617, 623, 654, 658, 688], "ζ = 1/4*": [30, 39, 64, 79, 112, 124, 126, 143, 145, 150, 157, 161, 168, 171, 182, 194, 206, 213, 251, 259, 260, 266, 294, 302, 308, 310, 312, 316, 333, 342, 350, 357, 360, 367, 399, 403, 404, 408, 414, 424, 436, 445, 448, 464, 490, 492, 493, 502, 561, 566, 572, 583, 585, 588, 596, 598, 641, 649, 661, 686], "ζ = 1/2": [59, 59, 78, 78, 113, 113, 136, 136, 139, 139, 164, 164, 170, 170, 186, 186, 212, 212, 249, 249, 258, 258, 297, 297, 304, 304, 317, 317, 341, 341, 353, 353, 365, 365, 403, 403, 409, 409, 414, 414, 437, 437, 458, 458, 491, 491, 498, 498, 563, 563, 579, 579, 583, 583, 594, 594, 645, 645, 676, 676]}}, "density_of_states": {"bin_width_cm-1": 40, "percent_of_modes": [0, 2, 7, 10, 9, 5, 3, 7, 7, 7, 10, 5, 6, 3, 7, 5, 5, 1]}, "mean_frequency_cm-1": 350, "mean_frequency_by_element_cm-1": {"Y": 174, "Mg": 354, "Ir": 193, "O": 433}, "debye_temperature_of_the_mean_frequency_K": 671, "widest_gap_cm-1": 13, "branch_groups": [{"branches": 34, "range_cm-1": [0, 380], "kinetic_energy_percent": {"O": 39, "Y": 34, "Ir": 16, "Mg": 11}}, {"branches": 14, "range_cm-1": [390, 522], "kinetic_energy_percent": {"O": 81, "Mg": 15}}, {"branches": 12, "range_cm-1": [535, 689], "kinetic_energy_percent": {"O": 95}}], "zero_point_energy_meV_per_atom": 65.0, "vibrational_free_energy_meV_per_atom": {"50 K": 65, "100 K": 64, "200 K": 55, "298 K": 39, "600 K": -46, "1000 K": -215}, "vibrational_entropy_J_per_K_mol_atoms": {"50 K": 1.0, "100 K": 4.4, "200 K": 12.2, "298 K": 19.1, "600 K": 34.2, "1000 K": 46.4}, "isochoric_heat_capacity_J_per_K_mol_atoms": {"50 K": 2.6, "100 K": 7.5, "200 K": 15.2, "298 K": 19.3, "600 K": 23.2, "1000 K": 24.3}, "isochoric_specific_heat_at_298_K_J_per_g_K": 0.394, "mean_on_site_force_constant_N_per_m": {"Y": 199, "Mg": 191, "Ir": 626, "O": 199}, "rms_displacement_along_one_axis_at_298_K_Å": {"Y": 0.07, "Mg": 0.069, "Ir": 0.052, "O": 0.079}, "rms_displacement_along_one_axis_at_0_K_Å": {"Y": 0.036, "Mg": 0.047, "Ir": 0.025, "O": 0.055}, "rms_displacement_by_axis_at_298_K_Å": {"Y": {"a": 0.073, "b": 0.062, "c": 0.077}, "Mg": {"a": 0.072, "b": 0.068, "c": 0.071}, "Ir": {"a": 0.054, "b": 0.05, "c": 0.054}, "O": {"a": 0.079, "b": 0.075, "c": 0.081}}}, "structure": {"cell": {"a": 5.299, "b": 5.675, "c": 9.278, "beta": 124.97}, "sites": [["Y", "4e", 0.2726, 0.0747, 0.7473], ["Mg", "2a", 0, 0, 0], ["Ir", "2d", 0.5, 0, 0.5], ["O", "4e", 0.1337, 0.0417, 0.2533], ["O", "4e", 0.2463, 0.6968, 0.0606], ["O", "4e", 0.3789, 0.1999, 0.0601]], "relaxed_in": "r²SCAN", "starting_structure": "a guess, made by putting other elements into another crystal's structure, and relaxing or resizing it with learned potentials"}, "ground_state": {"method": "r²SCAN", "program": "dft", "energy_above_hull_meV_per_atom": 31, "magnetic_order": "antiferromagnetic"}, "notes_on_the_results": {"notes": ["The optical frequencies at Γ are without the shift of the longitudinal modes, which takes none above the highest.", "The zone's boundary is listed only where a wave doubles the cell. The softest mode there has 39% of its kinetic energy on Y, 38% on Ir and 20% on O, and moves the atoms mostly along a.", "The forces are those of its calculated antiferromagnetic order at 0 K.", "The remaining notes are on the crystal's structure and ground state.", "Without a U, the gap in r²SCAN of a compound with moments on an open d shell can be several times too narrow."]}, "run_times": {"this_property": ["r²SCAN single point, 145 runs (spin-polarised): from 55 s (40 atoms, 128 k-points) to 3.8 min (80 atoms, 64 k-points) on 16 vCPUs (AMD EPYC), summing to 6.1 h.", "PBEsol+U single point, 4 runs (40 atoms, spin-polarised): from 11 s (24 k-points) to 33 s (96 k-points) on 16 vCPUs (AMD EPYC), summing to 86 s.", "PBEsol+U search for the lowest filling of the orbitals (40 atoms, 9 k-points, spin-polarised, light settings): 3.3 min on 4 vCPUs (AMD EPYC).", "PBEsol+U relaxation (40 atoms, 48 k-points, spin-polarised, 7 steps): 37 s on 16 vCPUs (AMD EPYC).", "PBEsol+U single point with band energies, 2 runs (40 atoms, 96 k-points, spin-polarised): 34 s (bands at 21 k-points) and 88 s (bands at 114 k-points) on 16 vCPUs (AMD EPYC).", "PBEsol+U DFPT permittivity and Born charges with their ground state (40 atoms, 96 k-points, further k-points of its own for the field's response, spin-polarised): 3.4 min on 16 vCPUs (AMD EPYC).", "phonopy, phonon spectrum and thermal properties from given force constants (20 atoms): 5 s on 4 vCPUs (AMD EPYC).", "phonopy, phonon density of states from given force constants (20 atoms): 3 s on 4 vCPUs (AMD EPYC).", "phonopy, phonon dispersion from given force constants (20 atoms): 2 s on 4 vCPUs (AMD EPYC).", "Together these used 99 vCPU-hours."]}}